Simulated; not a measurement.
{"formula": "Zr3Ti3Ga2Si", "space_group": "P-62m", "property": "a calculation that gave no result", "of": {"calculation": "the spins' linear response", "settings": {"transition": "Néel", "functional": "r2SCAN"}}, "method": {"name": "the spins' linear response, for the crystal as relaxed in r²SCAN", "program": "dft"}, "caution": "The crystal's structure or ground state is in some doubt; see the notes after the results.", "structure": {"cell": {"a": 7.161, "c": 3.7}, "sites": [["Zr", "3f", 0.3989, 0, 0], ["Ti", "3g", 0.7514, 0, 0.5], ["Ga", "2d", "1/3", "2/3", 0.5], ["Si", "1a", 0, 0, 0]], "relaxed_in": "r²SCAN", "starting_structure": "a guess, made by putting other elements into another crystal's structure, and relaxing or resizing it with learned potentials"}, "ground_state": {"method": "r²SCAN", "program": "dft", "energy_above_hull_meV_per_atom": 0, "magnetic_order": "antiferromagnetic"}, "notes_on_the_results": {"notes": ["The calculation in r²SCAN gave no ordering temperature. The response couldn't be completed, as happens where a moment dies on the finer mesh or the state is unstable, so there are no values.", "The remaining notes are on the crystal's structure and ground state.", "Only some starts reach its moments, and DFT often gives such a metal moments that the real one lacks, so this one's may not be real."]}, "run_times": {"this_calculation": ["r²SCAN single point (18 atoms, 48 k-points, spin-polarised, light settings): 32 s on 4 vCPUs (AMD EPYC).", "r²SCAN single point with exchange couplings, stopped by an error (18 atoms, 256 k-points, spin-polarised): 12 min on 16 vCPUs (AMD EPYC).", "Together these used 3.1 vCPU-hours."]}}